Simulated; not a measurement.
{"material": "P6₃/mmc Nb₂GaC(10-10) on F-43m CdTe(110)", "family": "metals on semiconductors and insulators", "design": {"substrate": "CdTe", "film": "Nb2GaC", "fit": 1}, "method": "One abrupt interface between two stoichiometric slabs in vacuum, at 0 K, with the film strained to the substrate. Indices are on the axes of each space group's standard setting. Each crystal was relaxed beforehand in r²SCAN+rVV10 in VASP. The learned potential PET-MAD ranked its faces and endings, and with D3 chose the arrangement, and but for magnetic metals and some other magnets set the film's thinning and inner displacements and each slab's far face, which DFT holds as they are. r²SCAN+rVV10 in our DFT code (PAW, 480 eV, dipole correction) relaxed up to 6 Å on each side of the interface, and the same atoms of each slab alone, for up to three pairs of endings. The values are those of the pair with the highest work of separation less the cost of its two cuts, which is the potential's less what the bare slabs gain in DFT. Band edges are those of the unstrained bulk crystals in HSE06, plus any spin–orbit shift from r²SCAN in VASP, lined up by the atoms' potentials in each slab's middle, and followed to the interface along any field there.", "check_against_measurements": {"summary": "The barriers were compared with published measurements on 249 pairs, whatever face was measured and with a pair's two barriers related by its measured gap, and were 0.45 eV off for electrons and 0.53 for holes (root mean square), with the largest misses on wide gaps. Their differences between two substrates under one metal beat predicting none, though for electrons only narrowly without the gaps of over 5 eV, but those between two metals on one substrate didn't: they were 0.44 eV off against 0.38, though 70% of those measured at 0.2 eV or more had the right sign. The works were compared with those of 62 pairs, mostly from liquid drops on ceramics or glass and then raised by 28% (the median by which the solid metals' calculated surface energies exceed their liquids' measured surface tensions), and were 0.76 J/m² too high on average, most of all on nitrides, SiC and diamond, and their differences were worse than predicting none (1.04 against 0.54 J/m²). The dipole is unchecked. Where two metals' barriers were calculated to differ by 0.65 eV or more, the measured difference was typically a third of that, so a ranking of metals is the calculation's, and may not hold in real contacts. The 25 electron barriers that were calculated at 0.6 eV or less, with 1.5 eV or more for holes, were 0.5 eV too low on average. About a fifth of the library was added after this comparison: most of its magnets, ordered alloys and semimetals, every crystal of over 24 atoms, and those with Pr, Nd or a noble gas. Eleven electron barriers with those metals, seven of them Cr's, were then 0.77 eV off, or 0.43 without Cr on BN, which was 2.2 eV too low. Three more were stopped unfinished.", "properties": {"electron barrier": {"bar": "missed, with an error in a change of substrate of 0.63 eV, against a bar of 0.40 and 1.31 for predicting no change", "least_change_taken_as_resolved": "0.65 eV"}, "hole barrier": {"bar": "missed, with an error in a change of substrate of 0.80 eV, against a bar of 0.40 and 1.71 for predicting no change", "least_change_taken_as_resolved": "0.8 eV"}}, "failed": {"a barrier's change between two metals on one substrate": "an error of 0.44 eV, against a bar of 0.40 and 0.38 for predicting no change", "work of separation": "an error in a change of 1.04 J/m², against a bar of 0.45 and 0.54 for predicting no change"}}, "known_limit": "Against measurements of liquid metals on crystals with a gap, this method's works of separation did worse than predicting no change. They are those of ideal, clean faces, and can be many times the measured ones, above all on diamond, SiC and nitrides. Our DFT code often warns that a k-mesh, which is shifted off Γ, lacks the crystal's symmetry. For 107 bulk crystals with that warning, the HSE06 gaps were within 0.1 eV of VASP's. Its effect on the slabs is untested.", "warnings": ["Nothing tests how far the two crystals would react in time, or whether this interface could be grown. Other faces, endings or oxygen contents can give very different values."], "caution": "Some of these results are doubtful; see the notes after them.", "substrate": {"formula": "CdTe", "space_group": "F-43m", "lattice_lengths_A": [6.527, 6.527, 6.527], "face": "(110)", "cells_in_the_ending": 1, "outer_planes_before_relaxing": "CdTe, CdTe at 2.3 Å", "on_the_relaxed_bare_face": "each element's outermost atom lies at a depth of 0.0 Å for Te and 0.8 Å for Cd", "hse06_gap_eV": 1.29, "r2scan_rvv10_gap_without_spin_orbit_coupling_eV": 1.17, "spin_orbit_coupling_included": true, "bare_ionisation_energy_eV": 5.45, "bare_electron_affinity_eV": 4.16}, "film": {"formula": "Nb2GaC", "space_group": "P6_3/mmc", "lattice_lengths_A": [3.126, 3.126, 13.54], "face": "(10-10)", "cells_in_the_ending": 1, "outer_planes_before_relaxing": "Ga, Nb₂ at 0.9 Å, C₂ at 1.8 Å, Nb₂Ga at 2.7 Å", "on_the_relaxed_bare_face": "each element's outermost atom lies at a depth of 0.0 Å for Ga, 0.8 Å for Nb and 1.3 Å for C", "note": "The lattice lengths are the unstrained crystal's, and the bare levels the strained film's.", "bare_work_function_eV": 4.09}, "fit": "2 cells of Nb₂GaC(10-10) on 3 of CdTe(110), with [1-210] along [001], in 90.4 Å² and 140 atoms; the film is strained by +4.4% and +2.3% in the plane and −2.1% along its normal", "values": {"electron_barrier_eV": 0.03, "hole_barrier_eV": 1.26, "work_of_separation_J_per_m2": 0.83, "shortest_distance_across_A": 2.6, "interface_dipole_eV": -0.1}, "standard_errors": {"electron_barrier_eV": 0.2, "hole_barrier_eV": 0.2, "interface_dipole_eV": 0.2}, "definitions": {"electron_barrier_eV": "The substrate's conduction edge less the Fermi level.", "hole_barrier_eV": "The Fermi level less the substrate's valence edge.", "work_of_separation_J_per_m2": "The energy to part the interface into two relaxed slabs, with the film still strained.", "shortest_distance_across_A": "The shortest distance between an atom of the substrate and one of the film.", "interface_dipole_eV": "How far joining raises the film's levels against the substrate's, from where a common vacuum level puts them.", "standard_errors": "Rough allowances for tied endings, a field in a slab, charge in r²SCAN's bands or a semimetal's gap on the k-mesh. They aren't statistical, and leave out the method's own error."}, "search": ["the learned potential PET-MAD, with D3's dispersion, relaxed 32 placings, and has a work of separation of 1.01 J/m² for this one", "CdTe ends, before relaxing and in one cell of its face, in CdTe, CdTe at 2.3 Å", "Nb₂GaC ends, before relaxing and in one cell of its face, in Ga, Nb₂ at 0.9 Å, C₂ at 1.8 Å, Nb₂Ga at 2.7 Å"], "other_endings": [], "bonding": "shortest distance across 2.60 Å (C–Cd, the film's atom first); contacts within 1.17 times their covalent radii and 0.7 Å of both atoms' shortest: Ga–Cd 1.1 per nm² at 2.72 Å, Nb–Te 4.4 per nm² at 2.84–2.89 Å, Nb–Cd 6.6 per nm² at 3.05–3.26 Å", "structure": {"cell_A": [[0.0, 6.527, 0.0], [-13.846, 0.0, 0.0], [0.0, 0.0, 50.4]], "symbols": "Cd Te Cd Te Cd Te Cd Te Cd Te Cd Te Cd Te Cd Te Cd Te Cd Te Cd Te Cd Te Cd Te Cd Te Cd Te Cd Te Cd Te Cd Te Cd Te Cd Te Cd Te Cd Te Cd Te Cd Te Cd Te Cd Te Cd Te Cd Te Cd Te Cd Te Ga Nb Nb C C Nb Nb Ga Nb Nb Ga C C Nb Nb Ga Nb Nb Ga C C Nb Nb Ga Nb Nb Ga C C Nb Nb Ga Nb Nb Ga C C Nb Nb Ga Ga Nb Nb C C Nb Nb Ga Nb Nb Ga C C Nb Nb Ga Nb Nb Ga C C Nb Nb Ga Nb Nb Ga C C Nb Nb Ga Nb Nb Ga C C Nb Nb Ga", "substrate_atoms": 60, "positions_from_the_learned_potential_A": [[-6.93, 3.73, 8.19], [-9.23, 5.04, 7.39], [-9.23, 6.46, 9.81], [-6.93, 1.58, 9.93], [-6.92, 3.26, 12.2], [-9.23, 4.9, 12.2], [-9.23, 6.53, 14.5], [-6.92, 1.63, 14.5], [-6.92, 3.26, 16.81], [-9.23, 4.9, 16.81], [-9.23, 0.0, 19.12], [-6.92, 1.63, 19.12], [-6.92, 3.26, 21.43], [-9.23, 4.9, 21.43], [-9.23, 0.0, 23.74], [-6.92, 1.63, 23.74], [-6.79, 3.59, 25.69], [-9.23, 4.91, 25.98], [-9.22, 0.09, 28.16], [-6.83, 1.72, 27.9], [-2.31, 3.73, 8.19], [-4.62, 5.04, 7.39], [-4.62, 6.46, 9.81], [-2.31, 1.58, 9.93], [-2.31, 3.26, 12.2], [-4.62, 4.9, 12.2], [-4.62, 6.53, 14.5], [-2.31, 1.63, 14.5], [-2.31, 3.26, 16.81], [-4.62, 4.9, 16.81], [-4.62, 0.0, 19.12], [-2.31, 1.63, 19.12], [-2.31, 3.26, 21.43], [-4.62, 4.9, 21.43], [-4.62, 0.0, 23.74], [-2.31, 1.63, 23.74], [-2.31, 2.81, 26.34], [-4.4, 4.88, 26.16], [-4.64, 6.24, 28.64], [-2.31, 1.37, 28.85], [-11.54, 3.73, 8.19], [-0.0, 5.04, 7.39], [-0.0, 6.46, 9.81], [-11.54, 1.58, 9.93], [-11.54, 3.26, 12.2], [0.0, 4.9, 12.2], [-13.85, 6.53, 14.5], [-11.54, 1.63, 14.5], [-11.54, 3.26, 16.81], [-13.85, 4.9, 16.81], [0.0, 0.0, 19.12], [-11.54, 1.63, 19.12], [-11.54, 3.26, 21.43], [0.0, 4.9, 21.43], [0.0, 0.0, 23.74], [-11.54, 1.63, 23.74], [-11.67, 3.59, 25.69], [-0.22, 4.88, 26.16], [-13.81, 6.27, 28.62], [-11.61, 1.72, 27.9], [-2.31, 1.97, 43.01], [-4.44, 0.34, 42.18], [-0.17, 0.34, 42.17], [-12.65, 1.97, 41.68], [-5.8, 1.98, 41.68], [-6.9, 0.34, 40.72], [-11.56, 0.34, 40.72], [-2.31, 0.34, 40.47], [-4.53, 5.24, 39.75], [-0.08, 5.23, 39.75], [-9.23, 5.25, 39.91], [-12.64, 0.34, 38.91], [-5.82, 0.34, 38.91], [-7.02, 1.98, 38.06], [-11.44, 1.97, 38.05], [-2.31, 1.98, 38.0], [-4.54, 0.36, 37.16], [-0.07, 0.31, 37.16], [-9.23, 0.35, 37.21], [-12.69, 1.97, 36.29], [-5.77, 1.97, 36.29], [-7.0, 0.31, 35.42], [-11.46, 0.37, 35.42], [-2.31, 0.34, 35.37], [-4.53, 5.24, 34.53], [-0.08, 5.25, 34.52], [-9.23, 5.42, 34.8], [-12.71, 0.34, 33.64], [-5.75, 0.33, 33.65], [-7.02, 1.99, 32.81], [-11.44, 2.0, 32.81], [-2.31, 1.88, 32.74], [-4.62, 0.35, 31.86], [-13.84, 0.36, 31.85], [-9.23, 0.26, 32.29], [-12.79, 5.26, 30.82], [-5.66, 5.26, 30.83], [-7.1, 0.38, 30.38], [-11.36, 0.38, 30.38], [-9.23, 4.96, 30.38], [-2.31, 5.24, 43.01], [-4.44, 3.61, 42.18], [-0.17, 3.61, 42.17], [-12.65, 5.24, 41.68], [-5.8, 5.24, 41.68], [-6.9, 3.61, 40.72], [-11.56, 3.6, 40.72], [-2.31, 3.6, 40.47], [-4.53, 1.98, 39.75], [-0.08, 1.97, 39.75], [-9.23, 1.98, 39.91], [-12.64, 3.6, 38.91], [-5.82, 3.61, 38.91], [-7.02, 5.24, 38.06], [-11.44, 5.23, 38.05], [-2.31, 5.24, 38.0], [-4.54, 3.63, 37.16], [-0.07, 3.58, 37.16], [-9.23, 3.61, 37.21], [-12.69, 5.24, 36.29], [-5.77, 5.24, 36.29], [-7.0, 3.58, 35.42], [-11.46, 3.63, 35.42], [-2.31, 3.61, 35.37], [-4.53, 1.96, 34.53], [-0.08, 1.97, 34.53], [-9.22, 1.81, 34.81], [-12.75, 3.61, 33.66], [-5.71, 3.6, 33.66], [-6.99, 5.21, 32.77], [-11.47, 5.22, 32.77], [-2.31, 5.37, 32.67], [-4.58, 3.61, 31.87], [-0.03, 3.62, 31.87], [-9.23, 3.63, 33.09], [-12.76, 1.97, 30.99], [-5.69, 1.97, 31.0], [-6.82, 3.56, 30.17], [-11.63, 3.56, 30.17], [-9.23, 2.32, 30.75]], "relaxed_positions_A": [[-6.93, 3.73, 8.19], [-9.23, 5.04, 7.39], [-9.23, 6.46, 9.81], [-6.93, 1.58, 9.93], [-6.92, 3.26, 12.2], [-9.23, 4.9, 12.2], [-9.23, 6.53, 14.5], [-6.92, 1.63, 14.5], [-6.92, 3.26, 16.81], [-9.23, 4.9, 16.81], [-9.23, 0.0, 19.12], [-6.92, 1.63, 19.12], [-6.92, 3.26, 21.43], [-9.23, 4.9, 21.43], [-9.23, 0.0, 23.74], [-6.92, 1.63, 23.74], [-6.81, 3.62, 25.68], [-9.23, 4.96, 26.0], [-9.23, 0.2, 28.21], [-6.75, 1.82, 27.92], [-2.31, 3.73, 8.19], [-4.62, 5.04, 7.39], [-4.62, 6.46, 9.81], [-2.31, 1.58, 9.93], [-2.31, 3.26, 12.2], [-4.62, 4.9, 12.2], [-4.62, 6.53, 14.5], [-2.31, 1.63, 14.5], [-2.31, 3.26, 16.81], [-4.62, 4.9, 16.81], [-4.62, 0.0, 19.12], [-2.31, 1.63, 19.12], [-2.31, 3.26, 21.43], [-4.62, 4.9, 21.43], [-4.62, 0.0, 23.74], [-2.31, 1.63, 23.74], [-2.31, 2.8, 26.4], [-4.4, 4.89, 26.14], [-4.71, 6.21, 28.67], [-2.31, 1.35, 28.9], [-11.54, 3.73, 8.19], [-0.0, 5.04, 7.39], [-0.0, 6.46, 9.81], [-11.54, 1.58, 9.93], [-11.54, 3.26, 12.2], [0.0, 4.9, 12.2], [-13.85, 6.53, 14.5], [-11.54, 1.63, 14.5], [-11.54, 3.26, 16.81], [-13.85, 4.9, 16.81], [0.0, 0.0, 19.12], [-11.54, 1.63, 19.12], [-11.54, 3.26, 21.43], [0.0, 4.9, 21.43], [0.0, 0.0, 23.74], [-11.54, 1.63, 23.74], [-11.66, 3.62, 25.68], [-0.21, 4.9, 26.14], [-13.75, 6.23, 28.67], [-11.7, 1.82, 27.92], [-2.31, 1.98, 43.02], [-4.44, 0.35, 42.18], [-0.17, 0.35, 42.17], [-12.65, 1.98, 41.68], [-5.8, 1.98, 41.69], [-6.9, 0.35, 40.73], [-11.56, 0.34, 40.73], [-2.31, 0.34, 40.48], [-4.53, 5.25, 39.76], [-0.08, 5.24, 39.76], [-9.23, 5.25, 39.91], [-12.64, 0.34, 38.91], [-5.82, 0.35, 38.91], [-7.02, 1.98, 38.06], [-11.44, 1.97, 38.06], [-2.31, 1.98, 38.0], [-4.54, 0.37, 37.17], [-0.07, 0.32, 37.17], [-9.23, 0.35, 37.22], [-12.69, 1.98, 36.3], [-5.77, 1.98, 36.3], [-7.0, 0.32, 35.43], [-11.46, 0.37, 35.43], [-2.31, 0.35, 35.38], [-4.51, 5.25, 34.55], [-0.1, 5.26, 34.55], [-9.23, 5.36, 34.84], [-12.73, 0.35, 33.65], [-5.72, 0.34, 33.65], [-7.01, 1.99, 32.83], [-11.45, 2.0, 32.83], [-2.31, 1.96, 32.68], [-4.55, 0.36, 31.86], [-13.9, 0.37, 31.86], [-9.23, 0.25, 32.32], [-12.79, 5.24, 30.88], [-5.66, 5.23, 30.88], [-7.11, 0.4, 30.42], [-11.35, 0.4, 30.41], [-9.23, 4.96, 30.28], [-2.31, 5.24, 43.02], [-4.44, 3.61, 42.18], [-0.17, 3.61, 42.17], [-12.65, 5.24, 41.68], [-5.8, 5.25, 41.69], [-6.9, 3.61, 40.73], [-11.56, 3.61, 40.73], [-2.31, 3.61, 40.48], [-4.53, 1.98, 39.76], [-0.08, 1.97, 39.76], [-9.23, 1.99, 39.91], [-12.64, 3.61, 38.91], [-5.82, 3.61, 38.91], [-7.02, 5.24, 38.06], [-11.44, 5.24, 38.06], [-2.31, 5.25, 38.0], [-4.54, 3.63, 37.17], [-0.07, 3.58, 37.17], [-9.23, 3.62, 37.22], [-12.69, 5.24, 36.3], [-5.77, 5.24, 36.3], [-7.0, 3.58, 35.43], [-11.46, 3.64, 35.43], [-2.31, 3.61, 35.38], [-4.52, 1.97, 34.55], [-0.09, 1.98, 34.55], [-9.23, 1.87, 34.83], [-12.77, 3.62, 33.66], [-5.69, 3.61, 33.67], [-6.96, 5.23, 32.82], [-11.49, 5.24, 32.82], [-2.31, 5.27, 32.61], [-4.54, 3.62, 31.88], [-0.07, 3.63, 31.88], [-9.23, 3.66, 32.94], [-12.79, 2.0, 31.01], [-5.66, 2.0, 31.01], [-6.82, 3.56, 30.16], [-11.63, 3.56, 30.16], [-9.23, 2.28, 30.67]], "largest_force_eV_per_A": 0.04}, "notes_on_the_results": {"warnings": ["The Fermi level has reached r²SCAN's own conduction band, whose carriers hold it back, so the barriers are less sure. The edges are read just behind the relaxed atoms.", "The joined cell has rearranged, moving an atom of Ga in Nb₂GaC by 1.4 Å, and another search could end elsewhere."]}, "run_times": ["structure search with the learned potential PET-MAD and D3 (140 atoms): 203 s on 16 vCPUs (AMD EPYC).", "r²SCAN+rVV10 potentials and edges of a bulk crystal in our DFT code (2 atoms): 4 s on 16 vCPUs (AMD EPYC).", "HSE06 band edges of a bulk crystal in our DFT code (2 atoms): 9 s on 16 vCPUs (AMD EPYC).", "r²SCAN+rVV10 relaxation of a slab in our DFT code, 3 runs (60 to 140 atoms): 57 to 1,617 s each on 16 vCPUs (AMD EPYC).", "r²SCAN+rVV10 single point of a slab in our DFT code, 3 runs (60 to 140 atoms): 72 to 424 s each on 16 vCPUs (AMD EPYC, Intel Xeon)."]}